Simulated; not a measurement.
{"material": "P6/mmm Li₃N(10-10) on R-3m RbLuS₂(10-14)", "family": "junctions of semiconductors and insulators", "design": {"substrate": "RbLuS2", "film": "Li3N", "fit": 1}, "method": "One abrupt interface between two stoichiometric slabs in vacuum, at 0 K, with the film strained to the substrate. Indices are on the axes of each space group's standard setting. Each crystal was relaxed beforehand in r²SCAN+rVV10 in VASP. The learned potential PET-MAD ranked its faces and endings, and with D3 chose the arrangement, and but for magnetic metals and some other magnets set the film's thinning and inner displacements and each slab's far face, which DFT holds as they are. r²SCAN+rVV10 in our DFT code (PAW, 480 eV, dipole correction) relaxed up to 6 Å on each side of the interface, and the same atoms of each slab alone, for up to three pairs of endings. The values are those of the pair with the highest work of separation less the cost of its two cuts, which is the potential's less what the bare slabs gain in DFT. Band edges are those of the unstrained bulk crystals in HSE06, plus any spin–orbit shift from r²SCAN in VASP, lined up by the atoms' potentials in each slab's middle, and followed to the interface along any field there.", "check_against_measurements": {"summary": "The valence offsets were compared with published measurements on 103 pairs, whatever face was measured, and the conduction offsets on 40, many of them derived from measured gaps. They were 0.91 and 0.93 eV off (root mean square). Half of the valence offsets were within 0.38 eV, but 19 missed by over 1 eV, and the worst by 3.9 eV. Sorted afterwards, those with a face that is said to be made neutral by a partly filled plane, or with a warning of a field, did no better than predicting no change, and those with a gap of over 6 eV were about 1.2 eV off. The work and the dipole are unchecked. About a fifth of the library was added after this comparison: most of its magnets, ordered alloys and semimetals, every crystal of over 24 atoms, and those with Pr, Nd or a noble gas.", "properties": {"valence offset": {"bar": "missed, with a mean error in a change of 0.92 eV, against a bar of 0.35 and 1.76 for predicting no change", "least_change_taken_as_resolved": "0.95 eV"}, "conduction offset": {"bar": "missed, with a mean error in a change of 0.70 eV, against a bar of 0.35 and 1.42 for predicting no change", "least_change_taken_as_resolved": "0.95 eV"}}}, "known_limit": "Where our DFT code holds a lanthanide's 4f shell in the core, it uses pslibrary's PAW files with an added f projector. That projector was set by agreement with VASP, so a repeat in VASP isn't wholly independent.", "warnings": ["The 4f electrons of Lu are held in the core, as for a trivalent atom, by pslibrary's PAW files with an added f projector that was set by agreement with VASP.", "Nothing tests how far the two crystals would react in time, or whether this interface could be grown. Other faces, endings or oxygen contents can give very different values."], "caution": "Some of these results are doubtful; see the notes after them.", "substrate": {"formula": "RbLuS2", "space_group": "R-3m", "lattice_lengths_A": [3.949, 3.949, 22.801], "face": "(10-14)", "cells_in_the_ending": 1, "outer_planes_before_relaxing": "RbLuS, S at 0.5 Å, RbLuS at 3.1 Å", "on_the_relaxed_bare_face": "each element's outermost atom lies at a depth of 0.0 Å for Rb, 0.1 Å for S and 0.5 Å for Lu", "hse06_gap_eV": 3.23, "r2scan_rvv10_gap_without_spin_orbit_coupling_eV": 2.69, "spin_orbit_coupling_included": true, "bare_ionisation_energy_eV": 5.08, "bare_electron_affinity_eV": 1.85}, "film": {"formula": "Li3N", "space_group": "P6/mmm", "lattice_lengths_A": [3.611, 3.611, 3.853], "face": "(10-10)", "cells_in_the_ending": 1, "outer_planes_before_relaxing": "Li, LiN at 1.0 Å, Li at 2.1 Å", "on_the_relaxed_bare_face": "each element's outermost atom lies at a depth of 0.0 Å for Li and 1.1 Å for N", "note": "The lattice lengths are the unstrained crystal's, and the bare levels the strained film's.", "hse06_gap_eV": 2.01, "r2scan_rvv10_gap_without_spin_orbit_coupling_eV": 1.44, "spin_orbit_coupling_included": false, "bare_ionisation_energy_eV": 3.37, "bare_electron_affinity_eV": 1.36}, "fit": "5 cells of Li₃N(10-10) on 2 of RbLuS₂(10-14), with [0001] along [1-210], in 70.0 Å² and 216 atoms; the film is strained by +2.5% and −1.8% in the plane and +0.6% along its normal", "values": {"valence_offset_eV": 0.92, "conduction_offset_eV": -0.31, "work_of_separation_J_per_m2": 0.71, "shortest_distance_across_A": 2.18, "interface_dipole_eV": -0.8, "alignment": "straddling (type I), with the lower conduction edge in Li₃N and the higher valence edge in Li₃N"}, "standard_errors": {}, "definitions": {"valence_offset_eV": "The film's valence edge less the substrate's.", "conduction_offset_eV": "The film's conduction edge less the substrate's.", "work_of_separation_J_per_m2": "The energy to part the interface into two relaxed slabs, with the film still strained.", "shortest_distance_across_A": "The shortest distance between an atom of the substrate and one of the film.", "interface_dipole_eV": "How far joining raises the film's levels against the substrate's, from where a common vacuum level puts them."}, "search": ["the learned potential PET-MAD, with D3's dispersion, relaxed 32 placings, and has a work of separation of 0.80 J/m² for this one", "RbLuS₂ ends, before relaxing and in one cell of its face, in RbLuS, S at 0.5 Å, RbLuS at 3.1 Å", "Li₃N ends, before relaxing and in one cell of its face, in Li, LiN at 1.0 Å, Li at 2.1 Å"], "other_endings": [], "bonding": "shortest distance across 2.18 Å (N–Lu, the film's atom first); contacts within 1.17 times their covalent radii and 0.7 Å of both atoms' shortest: N–Lu 2.9 per nm² at 2.18–2.21 Å, Li–S 8.6 per nm² at 2.34–2.67 Å, Li–Lu 4.3 per nm² at 2.64–2.83 Å, Li–Rb 5.7 per nm² at 2.76–3.02 Å", "structure": {"cell_A": [[3.949, 0.0, 0.0], [0.0, 17.726, 0.0], [0.0, 0.0, 57.6]], "symbols": "S Rb Lu S S Rb Lu S S Rb Lu S S Rb Lu S S Rb Lu S S Rb Lu S S Rb Lu S S Rb Lu S S Rb Lu S S Rb Lu S S Rb Lu S S Rb Lu S S Rb Lu S S Rb Lu S Li Li N Li Li Li N Li Li Li N Li Li Li N Li Li Li N Li Li Li N Li Li Li N Li Li Li N Li Li Li N Li Li Li N Li Li Li N Li Li Li N Li Li Li N Li Li Li N Li Li Li N Li Li Li N Li Li Li N Li Li Li N Li Li Li N Li Li Li N Li Li Li N Li Li Li N Li Li Li N Li Li Li N Li Li Li N Li Li Li N Li Li Li N Li Li Li N Li Li Li N Li Li Li N Li Li Li N Li Li Li N Li Li Li N Li Li Li N Li Li Li N Li Li Li N Li Li Li N Li Li Li N Li Li Li N Li Li Li N Li", "substrate_atoms": 56, "positions_from_the_learned_potential_A": [[1.98, 0.9, 6.9], [0.01, 7.06, 6.84], [0.0, 2.58, 7.37], [1.98, 4.45, 7.34], [0.0, 2.66, 9.94], [1.98, 0.02, 10.03], [1.97, 4.53, 10.04], [0.0, 6.33, 10.26], [1.97, 4.44, 12.76], [3.95, 1.83, 12.99], [3.95, 6.26, 12.99], [1.97, 8.08, 13.23], [3.95, 6.19, 15.69], [1.97, 3.59, 15.92], [1.97, 8.02, 15.92], [0.0, 0.98, 16.16], [1.97, 7.95, 18.62], [3.95, 5.34, 18.86], [3.95, 0.91, 18.86], [1.97, 2.74, 19.09], [3.94, 0.86, 21.57], [1.97, 7.06, 21.7], [1.97, 2.75, 21.82], [3.94, 4.53, 22.03], [1.95, 2.74, 24.67], [3.85, 0.19, 24.5], [3.94, 4.7, 24.89], [1.98, 6.47, 24.95], [1.98, 9.76, 6.9], [0.01, 15.93, 6.84], [0.0, 11.44, 7.37], [1.98, 13.32, 7.34], [0.0, 11.52, 9.94], [1.98, 8.88, 10.03], [1.97, 13.39, 10.04], [0.0, 15.2, 10.26], [1.97, 13.3, 12.76], [3.95, 10.69, 12.99], [3.95, 15.12, 12.99], [1.97, 16.94, 13.23], [3.95, 15.06, 15.69], [1.97, 12.45, 15.92], [1.97, 16.88, 15.92], [0.0, 9.84, 16.16], [1.97, 16.82, 18.62], [3.95, 14.21, 18.86], [3.95, 9.78, 18.86], [1.97, 11.6, 19.09], [0.0, 9.68, 21.47], [1.98, 15.82, 21.87], [1.98, 11.52, 21.79], [0.01, 13.25, 22.14], [1.99, 11.15, 24.59], [3.94, 8.76, 24.31], [0.03, 12.88, 25.06], [2.01, 14.85, 25.1], [0.1, 5.21, 50.76], [2.08, 6.98, 49.74], [0.1, 6.98, 49.71], [0.1, 8.76, 48.68], [0.09, 6.99, 47.63], [2.07, 5.21, 46.59], [0.1, 5.21, 46.59], [0.1, 6.99, 45.57], [0.1, 5.22, 44.5], [2.07, 6.99, 43.47], [0.1, 6.99, 43.47], [0.1, 8.76, 42.43], [0.1, 6.99, 41.36], [2.07, 5.22, 40.32], [0.1, 5.22, 40.32], [0.1, 6.99, 39.28], [0.1, 5.22, 38.21], [2.07, 6.99, 37.17], [0.1, 6.99, 37.18], [0.1, 8.76, 36.14], [0.1, 6.99, 35.07], [2.07, 5.22, 34.03], [0.1, 5.22, 34.03], [0.1, 6.99, 32.99], [0.1, 5.22, 31.92], [2.09, 6.99, 30.85], [0.12, 6.96, 30.82], [0.19, 8.81, 29.81], [3.93, 7.03, 28.77], [2.01, 5.04, 27.12], [0.04, 4.83, 27.09], [0.08, 6.96, 26.58], [0.1, 8.75, 50.76], [2.08, 10.53, 49.74], [0.1, 10.53, 49.71], [0.1, 12.3, 48.68], [0.09, 10.53, 47.63], [2.07, 8.76, 46.59], [0.1, 8.76, 46.59], [0.1, 10.53, 45.57], [0.1, 8.76, 44.5], [2.07, 10.53, 43.47], [0.1, 10.53, 43.47], [0.1, 12.31, 42.43], [0.1, 10.53, 41.36], [2.07, 8.76, 40.32], [0.1, 8.76, 40.32], [0.1, 10.53, 39.28], [0.1, 8.76, 38.21], [2.07, 10.53, 37.17], [0.1, 10.53, 37.18], [0.1, 12.31, 36.14], [0.1, 10.53, 35.07], [2.07, 8.76, 34.03], [0.1, 8.76, 34.03], [0.1, 10.53, 32.99], [0.1, 8.76, 31.92], [2.08, 10.57, 30.84], [0.11, 10.57, 30.81], [0.17, 12.42, 29.84], [3.92, 10.56, 28.65], [2.04, 8.66, 27.6], [0.06, 8.71, 27.74], [0.14, 10.35, 26.54], [0.1, 12.3, 50.76], [2.08, 14.07, 49.74], [0.1, 14.07, 49.71], [0.1, 15.85, 48.68], [0.09, 14.08, 47.63], [2.07, 12.3, 46.59], [0.1, 12.3, 46.59], [0.1, 14.08, 45.57], [0.1, 12.31, 44.5], [2.07, 14.08, 43.47], [0.1, 14.08, 43.47], [0.1, 15.85, 42.43], [0.1, 14.08, 41.36], [2.07, 12.31, 40.32], [0.1, 12.31, 40.32], [0.1, 14.08, 39.28], [0.1, 12.31, 38.21], [2.07, 14.08, 37.17], [0.1, 14.08, 37.18], [0.1, 15.85, 36.14], [0.1, 14.08, 35.07], [2.07, 12.31, 34.03], [0.1, 12.31, 34.03], [0.1, 14.08, 32.99], [0.1, 12.31, 31.92], [2.1, 14.05, 30.92], [0.12, 14.02, 30.97], [0.14, 15.58, 29.82], [0.03, 14.01, 28.09], [2.02, 12.2, 27.21], [0.04, 12.27, 27.2], [0.05, 15.43, 26.2], [0.1, 15.84, 50.76], [2.08, 17.62, 49.74], [0.1, 17.62, 49.71], [0.1, 1.67, 48.68], [0.09, 17.62, 47.63], [2.07, 15.85, 46.59], [0.1, 15.85, 46.59], [0.1, 17.62, 45.57], [0.1, 15.85, 44.5], [2.07, 17.62, 43.47], [0.1, 17.62, 43.47], [0.1, 1.67, 42.43], [0.1, 17.62, 41.36], [2.07, 15.85, 40.32], [0.1, 15.85, 40.32], [0.1, 17.62, 39.28], [0.1, 15.85, 38.21], [2.07, 17.62, 37.17], [0.1, 17.62, 37.18], [0.1, 1.67, 36.14], [0.1, 17.62, 35.07], [2.07, 15.85, 34.03], [0.1, 15.85, 34.03], [0.1, 17.62, 32.99], [0.1, 15.85, 31.92], [2.07, 17.59, 31.01], [0.1, 17.63, 31.04], [0.2, 1.74, 29.92], [3.95, 17.56, 29.14], [2.05, 15.83, 27.73], [0.07, 15.97, 27.94], [0.23, 17.67, 27.2], [0.1, 1.66, 50.76], [2.08, 3.44, 49.74], [0.1, 3.44, 49.71], [0.1, 5.21, 48.68], [0.09, 3.44, 47.63], [2.07, 1.67, 46.59], [0.1, 1.67, 46.59], [0.1, 3.44, 45.57], [0.1, 1.67, 44.5], [2.07, 3.44, 43.47], [0.1, 3.44, 43.47], [0.1, 5.22, 42.43], [0.1, 3.44, 41.36], [2.07, 1.67, 40.32], [0.1, 1.67, 40.32], [0.1, 3.44, 39.28], [0.1, 1.67, 38.21], [2.07, 3.44, 37.17], [0.1, 3.44, 37.18], [0.1, 5.22, 36.14], [0.1, 3.44, 35.07], [2.07, 1.67, 34.03], [0.1, 1.67, 34.03], [0.1, 3.44, 32.99], [0.1, 1.67, 31.92], [2.11, 3.45, 30.89], [0.13, 3.49, 30.89], [0.23, 5.16, 29.88], [0.03, 3.43, 28.57], [2.13, 1.58, 27.97], [0.15, 1.55, 28.03], [0.24, 2.69, 26.57]], "relaxed_positions_A": [[1.98, 0.9, 6.9], [0.01, 7.06, 6.84], [0.0, 2.58, 7.37], [1.98, 4.45, 7.34], [0.0, 2.66, 9.94], [1.98, 0.02, 10.03], [1.97, 4.53, 10.04], [0.0, 6.33, 10.26], [1.97, 4.44, 12.76], [3.95, 1.83, 12.99], [3.95, 6.26, 12.99], [1.97, 8.08, 13.23], [3.95, 6.19, 15.69], [1.97, 3.59, 15.92], [1.97, 8.02, 15.92], [0.0, 0.98, 16.16], [1.97, 7.95, 18.62], [3.95, 5.34, 18.86], [3.95, 0.91, 18.86], [1.97, 2.74, 19.09], [3.94, 0.87, 21.56], [1.97, 7.06, 21.69], [1.96, 2.74, 21.81], [3.94, 4.51, 22.04], [1.96, 2.73, 24.64], [3.84, 0.15, 24.5], [3.94, 4.69, 24.89], [1.98, 6.47, 24.93], [1.98, 9.76, 6.9], [0.01, 15.93, 6.84], [0.0, 11.44, 7.37], [1.98, 13.32, 7.34], [0.0, 11.52, 9.94], [1.98, 8.88, 10.03], [1.97, 13.39, 10.04], [0.0, 15.2, 10.26], [1.97, 13.3, 12.76], [3.95, 10.69, 12.99], [3.95, 15.12, 12.99], [1.97, 16.94, 13.23], [3.95, 15.06, 15.69], [1.97, 12.45, 15.92], [1.97, 16.88, 15.92], [0.0, 9.84, 16.16], [1.97, 16.82, 18.62], [3.95, 14.21, 18.86], [3.95, 9.78, 18.86], [1.97, 11.6, 19.09], [0.0, 9.7, 21.46], [1.97, 15.84, 21.85], [1.98, 11.52, 21.78], [0.01, 13.25, 22.15], [1.99, 11.15, 24.56], [3.95, 8.74, 24.28], [0.02, 12.88, 25.05], [2.01, 14.85, 25.08], [0.11, 5.22, 50.84], [2.08, 6.99, 49.82], [0.11, 6.99, 49.79], [0.11, 8.76, 48.76], [0.1, 6.99, 47.71], [2.08, 5.22, 46.67], [0.1, 5.22, 46.67], [0.11, 7.0, 45.65], [0.1, 5.22, 44.58], [2.08, 7.0, 43.54], [0.1, 6.99, 43.55], [0.11, 8.77, 42.51], [0.1, 7.0, 41.44], [2.08, 5.22, 40.4], [0.1, 5.22, 40.4], [0.11, 7.0, 39.36], [0.1, 5.22, 38.29], [2.08, 7.0, 37.25], [0.1, 6.99, 37.26], [0.11, 8.77, 36.22], [0.1, 7.0, 35.15], [2.08, 5.22, 34.11], [0.1, 5.22, 34.11], [0.11, 7.0, 33.07], [0.1, 5.22, 32.0], [2.09, 7.01, 30.91], [0.12, 6.98, 30.88], [0.18, 8.84, 29.86], [3.93, 7.06, 28.82], [2.01, 5.02, 27.09], [0.04, 4.8, 27.06], [0.07, 6.95, 26.58], [0.11, 8.76, 50.84], [2.08, 10.53, 49.82], [0.11, 10.54, 49.79], [0.11, 12.31, 48.76], [0.1, 10.54, 47.71], [2.08, 8.77, 46.67], [0.1, 8.77, 46.67], [0.11, 10.54, 45.65], [0.1, 8.77, 44.58], [2.08, 10.54, 43.54], [0.1, 10.54, 43.55], [0.11, 12.31, 42.51], [0.1, 10.54, 41.44], [2.08, 8.77, 40.4], [0.1, 8.77, 40.4], [0.11, 10.54, 39.36], [0.1, 8.77, 38.29], [2.08, 10.54, 37.25], [0.1, 10.54, 37.26], [0.11, 12.31, 36.22], [0.1, 10.54, 35.15], [2.08, 8.77, 34.11], [0.1, 8.77, 34.11], [0.11, 10.54, 33.07], [0.1, 8.77, 32.0], [2.09, 10.58, 30.88], [0.11, 10.58, 30.88], [0.15, 12.42, 29.93], [3.94, 10.58, 28.65], [2.03, 8.67, 27.59], [0.05, 8.72, 27.75], [0.1, 10.35, 26.53], [0.11, 12.31, 50.84], [2.08, 14.08, 49.82], [0.11, 14.08, 49.79], [0.11, 15.85, 48.76], [0.1, 14.08, 47.71], [2.08, 12.31, 46.67], [0.1, 12.31, 46.67], [0.11, 14.09, 45.65], [0.1, 12.31, 44.58], [2.08, 14.09, 43.54], [0.1, 14.09, 43.55], [0.11, 15.86, 42.51], [0.1, 14.09, 41.44], [2.08, 12.31, 40.4], [0.1, 12.31, 40.4], [0.11, 14.09, 39.36], [0.1, 12.31, 38.29], [2.08, 14.09, 37.25], [0.1, 14.09, 37.26], [0.11, 15.86, 36.22], [0.1, 14.09, 35.15], [2.08, 12.31, 34.11], [0.1, 12.31, 34.11], [0.11, 14.09, 33.07], [0.1, 12.31, 32.0], [2.1, 14.07, 30.98], [0.13, 14.03, 31.04], [0.14, 15.58, 29.88], [0.05, 13.99, 28.12], [2.01, 12.21, 27.19], [0.04, 12.27, 27.18], [0.05, 15.4, 26.23], [0.11, 15.85, 50.84], [2.08, 17.62, 49.82], [0.11, 17.63, 49.79], [0.11, 1.67, 48.76], [0.1, 17.63, 47.71], [2.08, 15.86, 46.67], [0.1, 15.86, 46.67], [0.11, 17.63, 45.65], [0.1, 15.86, 44.58], [2.08, 17.63, 43.54], [0.1, 17.63, 43.55], [0.11, 1.68, 42.51], [0.1, 17.63, 41.44], [2.08, 15.86, 40.4], [0.1, 15.86, 40.4], [0.11, 17.63, 39.36], [0.1, 15.86, 38.29], [2.08, 17.63, 37.25], [0.1, 17.63, 37.26], [0.11, 1.68, 36.22], [0.1, 17.63, 35.15], [2.08, 15.86, 34.11], [0.1, 15.86, 34.11], [0.11, 17.63, 33.07], [0.1, 15.86, 32.0], [2.07, 17.6, 31.05], [0.1, 17.64, 31.1], [0.21, 1.75, 29.97], [3.95, 17.56, 29.19], [2.06, 15.84, 27.8], [0.08, 15.95, 27.98], [0.26, 17.65, 27.23], [0.11, 1.67, 50.84], [2.08, 3.44, 49.82], [0.11, 3.44, 49.79], [0.11, 5.22, 48.76], [0.1, 3.45, 47.71], [2.08, 1.68, 46.67], [0.1, 1.68, 46.67], [0.11, 3.45, 45.65], [0.1, 1.68, 44.58], [2.08, 3.45, 43.54], [0.1, 3.45, 43.55], [0.11, 5.22, 42.51], [0.1, 3.45, 41.44], [2.08, 1.68, 40.4], [0.1, 1.68, 40.4], [0.11, 3.45, 39.36], [0.1, 1.68, 38.29], [2.08, 3.45, 37.25], [0.1, 3.45, 37.26], [0.11, 5.22, 36.22], [0.1, 3.45, 35.15], [2.08, 1.68, 34.11], [0.1, 1.68, 34.11], [0.11, 3.45, 33.07], [0.1, 1.68, 32.0], [2.12, 3.44, 30.94], [0.14, 3.5, 30.96], [0.21, 5.17, 29.97], [0.04, 3.45, 28.56], [2.15, 1.58, 27.99], [0.17, 1.55, 28.06], [0.25, 2.66, 26.56]], "largest_force_eV_per_A": 0.045}, "notes_on_the_results": {"warnings": ["The joined cell has rearranged, moving an atom of Li in Li₃N by 1.4 Å, and another search could end elsewhere."]}, "run_times": ["structure search with the learned potential PET-MAD and D3 (216 atoms): 442 s on 16 vCPUs (AMD EPYC).", "r²SCAN+rVV10 potentials and edges of a bulk crystal in our DFT code (4 atoms): 9 s on 16 vCPUs (AMD EPYC).", "HSE06 band edges of a bulk crystal in our DFT code (4 atoms): 22 s on 16 vCPUs (AMD EPYC).", "r²SCAN+rVV10 potentials and edges of a bulk crystal in our DFT code (4 atoms): 4 s on 16 vCPUs (AMD EPYC).", "HSE06 band edges of a bulk crystal in our DFT code (4 atoms): 6 s on 16 vCPUs (AMD EPYC).", "r²SCAN+rVV10 relaxation of a slab in our DFT code, 2 runs (56 to 216 atoms): 76 to 6,976 s each on 16 vCPUs (AMD EPYC, Intel Xeon).", "r²SCAN+rVV10 single point of a slab in our DFT code, 2 runs (56 to 216 atoms): 164 to 2,131 s each on 16 vCPUs (Intel Xeon).", "r²SCAN+rVV10 relaxation of a slab in our DFT code (160 atoms): 43 s on 16 vCPUs (Intel Xeon).", "r²SCAN+rVV10 single point of a slab in our DFT code (160 atoms): 63 s on 16 vCPUs (Intel Xeon)."]}